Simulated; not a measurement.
{"film": "amorphous Ga–Zn oxide (Ga:Zn = 1:2)", "defect": "two H in an oxygen vacancy", "series": "Pairs of H in oxygen vacancies in amorphous Ga–Zn oxide (Ga:Zn = 1:2), from site to site", "method": "Plane-wave PAW DFT in our DFT code, at the one k-point (¼, ¼, ¼) and at the film's own fixed lattice. r²SCAN found the structures, with the middle of a smooth cutoff at 330 eV in the searches and then at 540 eV. HSE06, DD-PBE0 and HISS are single points at those structures, at 510 eV. DD-PBE0 has 1/ε∞ = 0.302 of exact exchange, by the film's calculated ε∞, and HISS is a double range-separated hybrid. An even number of electrons was relaxed without spin, and then tested for a lower magnetic state in r²SCAN, but in the hybrids only at saddles with a narrow gap. \"HSE06, relaxed\" is no single point, but has each structure converged again in HSE06. At each charge DFT relaxed starting structures about the site, and for a full shell that stayed there a learned potential proposed more. The lowest form at the site was taken, which needn't be the lowest in the cell. Where hops were searched, it then settled, step by step, into any lower minimum that it reaches with its electrons kept, either over less than 0.2 eV or, if that minimum is no hop away, by a way no higher than its lowest hop. Values are for the settled form unless they say otherwise. At charge 0 only forms with both H on metals were searched, and others may lie lower. At +2, which was searched less widely, the pair is H₂, or one H on metal with a hydroxyl near it. A hop moves an O or H by over 1.5 Å to another site, or changes what an H is bonded to. It keeps any trapped electrons at every minimum and saddle on its way, and in r²SCAN has a barrier back of at least 0.15 eV. Its barrier is r²SCAN's highest saddle over the start, with no zero-point energy or correction for images. Where it has several, those within 0.1 eV of that one were tested too, and some lower ones, as where its prefactor is large. Its rate adds the waiting time over any of them that lengthens the wait by a quarter or more in some method. An untested one may still be the slowest. A rate is along that one way, and counts no time in any minimum but the start. A hop's end may fall further. A single hop may be undone, so these aren't the activation energies of diffusion. Climbing-image nudged elastic bands (NEBs) ran towards the likeliest neighbouring minima. A saddle was sought at each hump, and any that converged was relaxed down both sides, until saddles, or NEBs with no hump, joined the two ends, or a few rounds had run. The lowest hops found are given, with each sort of end in turn. Rates are from harmonic transition-state theory with quantum modes and no thermal expansion, times Skodje and Truhlar's tunnelling factor for a parabolic barrier. A prefactor is one saddle's rate divided by exp(−barrier/kT), so it includes the zero-point energy, which the barrier leaves out. Every method's rate has r²SCAN's prefactor, in which any other mode within 15 cm⁻¹ of zero counts as 15. The modes are the whole cell's, at the lower cutoff. Structures and charges are r²SCAN's. In, Ga and Zn count as bonded to O within 2.65, 2.35 and 2.5 Å, and to H within 2.45, 2.2 and 2.25. A bond to O is broken or made if it passes that by 0.15 Å on both sides. Coordinates are in Å from the O, the vacant site, the H or the middle of two H.", "film's_making": "The film is modelled by 7 cubic, periodic and stoichiometric cells of 156 atoms, with no surface and no hydrogen of their own. A learned potential cooled each from a melt, at 30 K/ps from 1,900 to 700 K, at no pressure. Most compositions were cooled more slowly, but those like this one then tend to crystallise. 1 more of this film's cells was dropped for beginning to crystallise. r²SCAN relaxed the cells to zero pressure, though a cube keeps a shear stress of about 1 GPa, and aged them: it put a vacancy (neutral, and +2) or a proton at each O, or a hydride beside each metal atom, relaxed, undid that and relaxed again, and kept any form that was over 0.04 eV lower with no O–O or metal–metal bond. A wider search can still find lower ones. A sputtered or ALD film isn't made so, and its structure may differ.", "known_errors": "At 34 sites r²SCAN's search was repeated with twice the effort and another seed. Of their 50 lowest barriers, 37 stayed within 0.05 eV. The rest moved by a median of 24%, and three several-fold, mostly as the defect began in another form. At the full cutoff and with opposite finite differences, 12 hops' r²SCAN prefactors moved by 0.08 of a decade (root mean square; 20%), but the harmonic approximation itself wasn't tested. Converged again in cells eight times as large, in r²SCAN at the lower cutoff, 61 barriers moved by 0.10 eV (root mean square; 12% of their mean), and most where the defect rearranges the film widely. Nine more had saddles whose filled level lay over r²SCAN's conduction edge or within 0.3 eV of it, and at least four of those ionised. Even with their electrons kept at the defect, the nine fell by 25% on average (17% in HSE06 at those structures), and two by over 75%. At the same structures, 31 r²SCAN barriers differed in VASP by 0.05 eV (root mean square; 6%). Against the RPA at the same structures, 36 barriers of defects with H were on average 12% lower in r²SCAN, and 7 to 8% in HSE06 and DD-PBE0, while HISS's scattered by 12%. For 24 of bare vacancies, the root mean square difference was 5% in HSE06 and DD-PBE0, 10% in r²SCAN and 14% in HISS.", "lab_check": "We found no measured barrier or rate that is known to be this defect's, so these values are unchecked. Models of films' anneals and transistors' drift that were built on like calculations have missed their tests against measurements.", "cell": {"atoms": "Ga24 Zn48 O84", "side_Å": 12.62, "film's_density_g/cm³": 5.14}, "site": "cell 7, site 107 (GaZn3), an O that was chosen at random, apart from its cell's others", "charges": [{"charge": "0", "start": {"vacant_O_site_in_the_perfect_film": {"its_metals_(and_how_many_O_each_has)": "Ga at 1.85 Å (4 O), Zn at 2.01 Å (4 O), Zn at 2.01 Å (4 O), Zn at 2.10 Å (4 O)", "Bader_charge_e": -1.31, "electron's_potential_energy_over_the_mean_at_O_eV": -0.3}, "hydrogen_is": "two H on metals", "hydrogen": [{"nearest_O_Å": 2.731, "its_metals": "Ga at 1.62 Å (3 O), Zn at 1.97 Å (3 O)", "other_H_Å": 2.845, "Bader_charge_e": -0.45}, {"nearest_O_Å": 2.815, "its_metals": "Zn at 1.53 Å (3 O)", "other_H_Å": 2.845, "Bader_charge_e": -0.34}]}, "search": "91 relaxations at neighbouring places, 33 NEBs and 38 saddles", "ionising": "It can give electrons to the conduction band, as it becomes one H on metal and a hydroxyl. In r²SCAN the lowest such way found has its top 1.54 eV over the start. That is only an upper bound, and has no rate, since the band lies well over its true edge at this k-point.", "hops": [{"hop": "H moves among the metals", "saddles_on_the_way": 4, "H_moves_Å": [0.12, 3.2], "film's_change": {"furthest_move": "Zn by 0.96 Å", "move_over_0.5_Å": "2 Zn and 2 O", "bonds_broken": "2 Zn–O", "bonds_made": "1 Zn–O"}, "saddle": {"its_unstable_mode_moves_most": "H", "hydrogen": [{"nearest_O_Å": 2.732, "its_metals": "Ga at 1.64 Å (3 O), Zn at 1.89 Å (3 O)", "other_H_Å": 3.465, "Bader_charge_e": -0.45}, {"nearest_O_Å": 2.393, "its_metals": "Zn at 1.55 Å (2 O), Zn at 1.65 Å (3 O)", "other_H_Å": 3.465, "Bader_charge_e": -0.43}], "atoms_within_3.5_Å_of_the_moving_H_xyz": "H 0.00 0.00 0.00; Zn -1.45 0.52 0.17; Zn 1.43 -0.11 -0.81; O 2.04 -0.95 0.81; O -0.50 -2.45 0.03; O 1.42 1.72 -1.36; Ga 0.77 -2.16 1.31; O -1.62 1.94 -1.06; O -2.04 -0.08 1.85; Ga -0.01 2.81 -0.99; O 1.56 -1.35 -2.29; Zn -0.48 0.32 3.07; Zn 0.79 -2.93 -1.35; O 0.02 -1.71 2.95; H -3.26 -1.12 -0.36", "imaginary_wavenumber_cm⁻¹": 295}, "end": {"hydrogen_is": "two H on metals", "hydrogen": [{"nearest_O_Å": 2.735, "its_metals": "Ga at 1.63 Å (3 O), Zn at 1.84 Å (3 O)", "other_H_Å": 4.221, "Bader_charge_e": -0.45}, {"nearest_O_Å": 2.468, "its_metals": "Zn at 1.62 Å (3 O), Zn at 1.75 Å (3 O)", "other_H_Å": 4.221, "Bader_charge_e": -0.42}]}, "end_over_the_start_eV": {"r²SCAN": 0.27, "HSE06": 0.27, "DD-PBE0": 0.26, "HISS": 0.31, "HSE06, relaxed": 0.27}, "barrier_eV": {"r²SCAN": 0.55, "HSE06": 0.56, "DD-PBE0": 0.53, "HISS": 0.47, "HSE06, relaxed": 0.56}, "barrier's_range_across_methods": {"eV": 0.08, "percent_of_their_mean": 16}, "zero-point_change_eV": 0.03, "rates": {"100 °C": {"prefactor_THz": 3.5, "log10_of_the_rate_per_second": {"r²SCAN": 5.1, "HSE06": 5.0, "DD-PBE0": 5.4, "HISS": 6.2, "HSE06, relaxed": 5.0}, "range_in_decades": 1.1, "H's_rate_over_D's": 1.1}, "250 °C": {"prefactor_THz": 4.6, "log10_of_the_rate_per_second": {"r²SCAN": 7.4, "HSE06": 7.3, "DD-PBE0": 7.6, "HISS": 8.1, "HSE06, relaxed": 7.3}, "range_in_decades": 0.8, "H's_rate_over_D's": 1.1}, "400 °C": {"prefactor_THz": 5.3, "log10_of_the_rate_per_second": {"r²SCAN": 8.6, "HSE06": 8.6, "DD-PBE0": 8.8, "HISS": 9.2, "HSE06, relaxed": 8.6}, "range_in_decades": 0.6, "H's_rate_over_D's": 1.2}}}, {"hop": "from two H on metals to H₂", "saddles_on_the_way": 1, "H_moves_Å": [2.9, 0.59], "film's_change": {"furthest_move": "Zn by 0.98 Å", "move_over_0.5_Å": "3 Zn and 1 O", "bonds_broken": "1 Zn–O", "bonds_made": "1 Zn–O"}, "saddle": {"its_unstable_mode_moves_most": "H", "hydrogen": [{"nearest_O_Å": 2.831, "its_metals": "Ga at 1.88 Å (3 O), Zn at 1.97 Å (3 O), Zn at 2.05 Å (3 O)", "other_H_Å": 1.16, "Bader_charge_e": -0.13}, {"nearest_O_Å": 2.583, "its_metals": "Zn at 1.68 Å (3 O)", "other_H_Å": 1.16, "Bader_charge_e": -0.32}], "atoms_within_3.5_Å_of_the_moving_H_xyz": "H 0.00 0.00 0.00; H 0.82 0.38 -0.73; Ga -1.59 0.02 1.00; Zn 0.54 -1.73 0.78; Zn 1.76 0.88 0.56; O 2.48 -1.08 0.83; O 0.29 -2.71 -0.76; O -2.86 0.33 -0.43; O 1.31 0.83 2.48; Zn -2.01 0.41 -2.19; O -1.65 1.79 1.84; O -0.69 -0.87 -2.92; O 1.56 2.75 -0.02; Zn 0.24 3.02 -1.32; O -1.08 2.16 -2.38; Ga -0.91 -2.49 -2.11; O -2.58 -1.36 1.85", "imaginary_wavenumber_cm⁻¹": 1029}, "end": {"hydrogen_is": "H₂", "hydrogen": [{"nearest_O_Å": 2.547, "other_H_Å": 0.748, "Bader_charge_e": 0.01}, {"nearest_O_Å": 2.555, "other_H_Å": 0.748, "Bader_charge_e": -0.01}], "trapped_electrons": {"of_the_highest_filled_level": "Ga with 3 O has 19% (and gains 0.73 e), Zn with 3 O has 13% (and gains 0.35 e), Zn with 3 O has 6% (and gains 0.15 e)", "closest_of_those_metals": "Ga–Zn at 2.55 Å, against 3.24 in the perfect film"}}, "end_over_the_start_eV": {"r²SCAN": -0.2, "HSE06": -0.23, "DD-PBE0": -0.19, "HISS": -0.08, "HSE06, relaxed": -0.23}, "barrier_eV": {"r²SCAN": 1.11, "HSE06": 1.15, "DD-PBE0": 1.22, "HISS": 1.36, "HSE06, relaxed": 1.16}, "barrier's_range_across_methods": {"eV": 0.24, "percent_of_their_mean": 20}, "zero-point_change_eV": -0.08, "rates": {"100 °C": {"prefactor_THz": 95.0, "log10_of_the_rate_per_second": {"r²SCAN": -1.0, "HSE06": -1.6, "DD-PBE0": -2.5, "HISS": -4.3, "HSE06, relaxed": -1.6}, "range_in_decades": 3.3, "H's_rate_over_D's": 3.0}, "250 °C": {"prefactor_THz": 38.0, "log10_of_the_rate_per_second": {"r²SCAN": 2.9, "HSE06": 2.5, "DD-PBE0": 1.9, "HISS": 0.5, "HSE06, relaxed": 2.5}, "range_in_decades": 2.3, "H's_rate_over_D's": 2.1}, "400 °C": {"prefactor_THz": 26.0, "log10_of_the_rate_per_second": {"r²SCAN": 5.1, "HSE06": 4.8, "DD-PBE0": 4.3, "HISS": 3.3, "HSE06, relaxed": 4.8}, "range_in_decades": 1.8, "H's_rate_over_D's": 1.8}}}, {"hop": "from two H on metals to one H on metal and a hydroxyl", "saddles_on_the_way": 1, "H_moves_Å": [2.33, 0.24], "film's_change": {"furthest_move": "Zn by 0.66 Å", "move_over_0.5_Å": "1 Zn", "bonds_broken": "1 Zn–O"}, "saddle": {"its_unstable_mode_moves_most": "H", "hydrogen": [{"nearest_O_Å": 1.365, "next_O_Å": 2.59, "between_those_O_Å": 3.13, "nearest_O's_metals": "Zn at 2.02 Å (4 O), Zn at 2.06 Å (3 O), Zn at 2.13 Å (4 O), Zn at 2.23 Å (4 O)", "its_metals": "Ga at 1.89 Å (3 O), Zn at 1.97 Å (3 O), Zn at 2.19 Å (3 O)", "other_H_Å": 3.304, "Bader_charge_e": 0.0}, {"nearest_O_Å": 2.841, "its_metals": "Zn at 1.55 Å (3 O)", "other_H_Å": 3.304, "Bader_charge_e": -0.35}], "atoms_within_3.5_Å_of_the_moving_H_xyz": "H 0.00 0.00 0.00; O 1.04 0.64 0.61; Ga -1.83 0.00 -0.48; Zn 0.26 -1.80 -0.75; Zn 1.62 0.56 -1.36; Zn 0.89 -1.14 1.95; Zn 0.04 2.39 0.44; O -1.85 1.79 0.27; O 2.24 -1.41 -0.70; O 0.10 -2.71 0.98; O -0.63 -0.74 2.98; O -2.81 -1.44 0.30; O 1.06 2.72 -1.37; H 1.56 0.38 -2.89; Zn 2.34 1.15 2.22", "imaginary_wavenumber_cm⁻¹": 1259}, "end": {"hydrogen_is": "one H on metal and a hydroxyl", "hydrogen": [{"nearest_O_Å": 0.97, "next_O_Å": 2.53, "between_those_O_Å": 3.31, "nearest_O's_metals": "Zn at 2.05 Å (4 O), Zn at 2.07 Å (3 O), Zn at 2.09 Å (4 O)", "other_H_Å": 3.939, "Bader_charge_e": 0.54}, {"nearest_O_Å": 2.821, "its_metals": "Zn at 1.55 Å (3 O)", "other_H_Å": 3.939, "Bader_charge_e": -0.34}], "trapped_electrons": {"of_the_highest_filled_level": "Ga with 3 O has 21% (and gains 0.77 e), Zn with 3 O has 14% (and gains 0.36 e)", "closest_of_those_metals": "Ga–Zn at 2.54 Å, against 3.24 in the perfect film"}}, "end_over_the_start_eV": {"r²SCAN": 0.52, "HSE06": 0.5, "DD-PBE0": 0.57, "HISS": 0.71, "HSE06, relaxed": 0.49}, "barrier_eV": {"r²SCAN": 1.32, "HSE06": 1.37, "DD-PBE0": 1.45, "HISS": 1.66, "HSE06, relaxed": 1.36}, "barrier's_range_across_methods": {"eV": 0.33, "percent_of_their_mean": 23}, "zero-point_change_eV": -0.11, "rates": {"100 °C": {"prefactor_THz": 1100.0, "log10_of_the_rate_per_second": {"r²SCAN": -2.8, "HSE06": -3.4, "DD-PBE0": -4.6, "HISS": -7.3, "HSE06, relaxed": -3.4}, "range_in_decades": 4.5, "H's_rate_over_D's": 4.0}, "250 °C": {"prefactor_THz": 300.0, "log10_of_the_rate_per_second": {"r²SCAN": 1.7, "HSE06": 1.3, "DD-PBE0": 0.5, "HISS": -1.5, "HSE06, relaxed": 1.3}, "range_in_decades": 3.2, "H's_rate_over_D's": 2.2}, "400 °C": {"prefactor_THz": 180.0, "log10_of_the_rate_per_second": {"r²SCAN": 4.3, "HSE06": 4.0, "DD-PBE0": 3.4, "HISS": 1.9, "HSE06, relaxed": 4.0}, "range_in_decades": 2.5, "H's_rate_over_D's": 1.8}}}]}], "note_on_the_runs": "A run of rough relaxations has up to four, with the time of all and the steps of the longest.", "run_times": ["rough r²SCAN relaxations of a search, in our DFT code, 24 runs (157 atoms): 385 to 2,014 s each on 4 vCPUs (AMD EPYC, Intel Xeon).", "rough r²SCAN bands, with their saddles and descents, in our DFT code, 29 runs (157 atoms): 203 to 7,312 s each on 4 vCPUs (AMD EPYC, Intel Xeon).", "rough r²SCAN bands, with their saddles and descents, in our DFT code, 4 runs (157 atoms): 114 to 627 s each on 8 vCPUs (AMD EPYC, Intel Xeon).", "r²SCAN saddle search and single point, in our DFT code, 4 runs (157 atoms): 297 to 502 s each on 8 vCPUs (AMD EPYC, AMD EPYC 9755, Intel Xeon).", "single points in HSE06, DD-PBE0, HISS, with the search for lower states, in our DFT code, 5 runs (157 atoms): 36 to 71 s each on one H100.", "HSE06 saddle search and single point, in our DFT code, 3 runs (157 atoms): 26 to 30 s each on one H100.", "r²SCAN relaxation and single point, in our DFT code, 3 runs (157 atoms): 151 to 364 s each on 8 vCPUs (AMD EPYC, Intel Xeon).", "HSE06 relaxation and single point, in our DFT code, 3 runs (157 atoms): 21 to 25 s each on one H100.", "the whole cell's rough r²SCAN force constants, by finite differences, in our DFT code, 4 runs (157 atoms): 149 to 170 s each on one H100.", "single points with the search for lower states, in our DFT code, with no result as it stopped with an error: 3 s on one H100.", "single points in HSE06, DD-PBE0, HISS, with the search for lower states, in our DFT code (157 atoms): 623 s on 16 vCPUs (AMD EPYC 9R45)."]}